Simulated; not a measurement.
{"series": "Adsorption of water and the alcohols, ROH, on bare amorphous HfO₂", "what_changes": "the group R", "about": "These values are gathered from the members' own records, and the series may have further members that aren't given here. A pair of members is compared in the methods that have both. The methods disagree on it if two put it in opposite orders, each by more than any stated margin, and it's otherwise too close to tell if one is within that margin. Signs are counted likewise. A percentage is null where the mean size is within the margin. Agreement between methods doesn't show that they're right.", "quantities": [{"quantity": "adsorption energy, in eV", "methods_and_checks": ["Plane-wave PAW DFT, with one adsorbate in a periodic slab's cell. A learned potential proposed the poses, r²SCAN+rVV10 relaxed the best, and the other functionals took its lowest structure, which they relaxed again on metals and left as it was elsewhere, so another form may be lower in them. Each value is for the lowest structure found in which the adsorbate stays whole, counted from the clean slab and the free adsorbate, and is negative for binding. A member that reacted in every start, or in effect in its lowest structure, is missing. Reactions weren't searched for and no barrier was calculated, so a member with no remark on a lower product may be only metastable too. Members can also differ in their cell, as each one's coverage shows, and unlike surfaces in their slab's thickness and in how fully they're ended."], "members": [{"member": "H2O", "note": "0.8 per nm²; O bonded to the surface's Hf at 2.19 Å, hydrogen-bonded; the search also met a lower product of a reaction, at -1.89 eV in r²SCAN+rVV10; its class is unchecked against measurements", "r²SCAN+rVV10": -1.79, "rev-vdW-DF2": -1.58, "RPBE-D3": -1.4, "HSE06-D3": -1.7, "ωB97M-V": -1.73}, {"member": "MeOH", "note": "0.8 per nm²; O bonded to the surface's Hf at 2.20 Å, hydrogen-bonded; the search also met a lower product of a reaction, at -2.34 eV in r²SCAN+rVV10; its class is unchecked against measurements", "r²SCAN+rVV10": -1.83, "rev-vdW-DF2": -1.66, "RPBE-D3": -1.48, "HSE06-D3": -1.77, "ωB97M-V": -1.85}, {"member": "EtOH", "note": "0.8 per nm²; O bonded to the surface's Hf at 2.14 Å, hydrogen-bonded; the search also met a lower product of a reaction, at -2.11 eV in r²SCAN+rVV10; its class is unchecked against measurements", "r²SCAN+rVV10": -2.0, "rev-vdW-DF2": -1.77, "RPBE-D3": -1.61, "HSE06-D3": -1.97, "ωB97M-V": -1.97}], "agreement": {"margin": 0.05, "all methods": {"on_each_member's_sign": {"agree": 3, "disagree": 0}, "on_each_pair's_order": {"agree": 2, "disagree": 0, "too_close_to_tell": 1}}, "rev-vdW-DF2 against r²SCAN+rVV10": {"on_each_member's_sign": {"agree": 3, "disagree": 0}, "on_each_pair's_order": {"agree": 2, "disagree": 0, "too_close_to_tell": 1}, "mean_difference": 0.203, "mean_absolute_difference_as_percent_of_the_mean_size": 10.9, "mean_absolute_difference_in_changes_between_members_as_percent_of_their_mean_size": 28.6}, "RPBE-D3 against r²SCAN+rVV10": {"on_each_member's_sign": {"agree": 3, "disagree": 0}, "on_each_pair's_order": {"agree": 2, "disagree": 0, "too_close_to_tell": 1}, "mean_difference": 0.377, "mean_absolute_difference_as_percent_of_the_mean_size": 20.1, "mean_absolute_difference_in_changes_between_members_as_percent_of_their_mean_size": 19.0}, "HSE06-D3 against r²SCAN+rVV10": {"on_each_member's_sign": {"agree": 3, "disagree": 0}, "on_each_pair's_order": {"agree": 2, "disagree": 0, "too_close_to_tell": 1}, "mean_difference": 0.06, "mean_absolute_difference_as_percent_of_the_mean_size": 3.2, "mean_absolute_difference_in_changes_between_members_as_percent_of_their_mean_size": 28.6}, "ωB97M-V against r²SCAN+rVV10": {"on_each_member's_sign": {"agree": 3, "disagree": 0}, "on_each_pair's_order": {"agree": 2, "disagree": 0, "too_close_to_tell": 1}, "mean_difference": 0.0233, "mean_absolute_difference_as_percent_of_the_mean_size": 2.0, "mean_absolute_difference_in_changes_between_members_as_percent_of_their_mean_size": 38.1}}}]}